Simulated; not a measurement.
{"property": "nucleation of a metal on a surface: a small cluster, flat against heaped", "metal": "Bi", "atoms": 2, "substrate": "Mo(110)", "series": ["Bi clusters on Mo(110), by the number of atoms", "Clusters of 2 atoms on Mo(110), by the metal", "Clusters of 2 Bi atoms, by the substrate"], "slab": "The slab was cut from the bulk crystal, and its lowest 48 atoms are held. Its cell has 96 atoms.", "method": "Plane-wave PAW DFT, with a dipole correction, a 3×3 k-mesh and 0.15 eV of Gaussian smearing, from which the energies are extrapolated to none. r²SCAN+rVV10 (cutoff 450 eV) chose the structures. RPBE (420 eV) and PBEsol (420 eV) relaxed those again wherever they give a value, with no wider search. Each of these has its own lattice constant. In the DFT code each final energy had a search for lower electronic states with collinear spins, which doesn't try every magnetic order. There is no spin–orbit, zero-point or thermal term, and no vibrations were calculated. The free atom is in each method's lowest state, which needn't be the real atom's.", "search": "The learned potentials PET-MAD-S v1.6.0 and PET-OMat-S v1.0.0 (with D3) relaxed 200 random, grown and altered starts, and any that split or came within 4.3 Å of its periodic image was dropped. r²SCAN+rVV10 at 450 eV on a 2×2 k-mesh shifted off Γ began to relax 6 of their low structures, and went on with 4, of which 2 had the full settings. A potential also chose some of the relaxations' steps, but every structure here ends on DFT's own forces (at most 0.06 eV/Å, or 0.08 in the other relaxed methods).", "definitions": "A cluster is heaped if an atom sits on top of others, or stands over 1.2 Å above one and clearly further from the slab, so an upright one counts. Any other is called flat, and can be tilted, puckered or even three-dimensional. Either may be a saddle. One under which a bond of the slab has parted counts apart, as reacted. Reactions, alloying and defects weren't searched for. But for their difference, the energies are of the lower of flat and heaped, and a positive binding is a gain.", "known_errors": "This method missed our own marks against measurements. In r²SCAN+rVV10, dimers' binding on metals had a median error of 47% (0.09 eV; always guessing the measured median gives 34%), too strong in 6 of 14, with the right sign in 10 of 11 changes over 0.1 eV. Lone atoms' binding, nearly all on metals, had a median error of 26% (0.53 eV; always guessing the measured median gives 15%), too strong in 21 of 26, with the right sign in 48 of 62 changes over 0.1 eV. Whether the flat cluster of six is the lower gave the observed wetting in 50 of 59 pairs, and wrongly said 'wets' in 9 and 'does not wet' in 0, while guessing that metals alone are wetted gets 50. No nitride, silica or passivated face was among these. A search of twice the effort from another seed, on 25 random pairs of this sort, ended over 0.1 eV lower for 8 of 129 structures and as much higher for 1 (by at most 1.2 eV, or 11% of that one's binding against free atoms). It found 6 forms that the first hadn't, and missed 3. With a denser mesh (and a metal one layer thicker) or a wider sheet, the binding per atom of 12 clusters of four against free atoms moved by at most 0.09 eV (2%). Heaped less flat moved by at most 0.11 eV (10% of its mean size), but for one case whose new search missed the lowest heap, by 2.0 eV.", "energies_eV": {"binding per atom, against lone adatoms": {"r²SCAN+rVV10": -0.07, "RPBE": -0.07, "PBEsol": -0.04}, "binding of the last atom, against a lone adatom": {"r²SCAN+rVV10": -0.14, "RPBE": -0.14, "PBEsol": -0.08}, "binding per atom, against free atoms": {"r²SCAN+rVV10": 4.32, "RPBE": 3.68, "PBEsol": 4.6}}, "agreement_on_the_sign": {"binding per atom, against lone adatoms": "too close to tell, as a value is within 0.04 eV of zero"}, "forms_not_found": {"heaped": "Of the heaped structures that r²SCAN+rVV10 followed, 2 became flat."}, "structures_in_r²SCAN+rVV10": {"surface_cell_ang": [[10.89, -7.7], [7.26, 10.27]], "flat": {"shape": "a line", "raised_atoms": 0, "distances_between_neighbours_ang": [3.42], "each_atom's_nearest_in_the_slab_ang": ["Mo 2.78, Mo 2.87, Mo 3.16, Mo 3.16", "Mo 2.78, Mo 2.87, Mo 3.16, Mo 3.16"], "heights_over_the_clean_slab's_highest_atom_but_H_ang": [2.31, 2.31], "largest_move_of_a_slab_atom_but_H_ang": 0.08, "bader_charge_e": -0.43, "atoms'_Hirshfeld_moments_muB": [0.0, 0.0], "moment_of_the_cell_muB": 0.0, "work_function_eV": 4.64, "binding_within_the_cluster_lifted_off_and_frozen_eV": 1.18, "binding_of_that_frozen_cluster_to_the_slab_eV": 7.47, "distance_to_its_periodic_image_ang": 9.2, "atoms_from_its_middle_ang": ["Bi 0.99 1.40 0.00", "Bi -0.99 -1.40 0.00"], "nearest_slab_atoms_ang": ["Mo 1.86 2.63 -2.34", "Mo -1.86 -2.62 -2.34", "Mo 0.00 0.00 -2.31", "Mo 0.90 -2.58 -2.24", "Mo 2.73 0.01 -2.24", "Mo -0.90 2.58 -2.24", "Mo -2.74 -0.01 -2.24"]}}, "lone_adatom": {"binding_against_the_free_atom_eV": {"r²SCAN+rVV10": 4.39, "RPBE": 3.75, "PBEsol": 4.64}, "in_r²SCAN+rVV10": {"each_atom's_nearest_in_the_slab_ang": ["Mo 2.80, Mo 2.80, Mo 3.11, Mo 3.13"], "heights_over_the_clean_slab's_highest_atom_but_H_ang": [2.27], "largest_move_of_a_slab_atom_but_H_ang": 0.08, "bader_charge_e": -0.28, "atoms'_Hirshfeld_moments_muB": [0.0], "moment_of_the_cell_muB": 0.0, "work_function_eV": 4.7}}, "free_atom's_unpaired_electrons": {"r²SCAN+rVV10": 3.0, "RPBE": 3.0, "PBEsol": 3.0}, "clean_slab_in_r²SCAN+rVV10": {"work_function_eV": 4.75}, "run_times": ["search for a cluster's structures on the learned potential PET-MAD-S v1.6.0, 2 runs (97 to 98 atoms): 176 to 467 s each on 8 vCPUs (AMD EPYC).", "search for a cluster's structures on the learned potential PET-OMat-S v1.0.0, 2 runs (97 to 98 atoms): 72 to 308 s each on 8 vCPUs (AMD EPYC, Intel Xeon).", "r²SCAN+rVV10 points of a first look at a cluster (first steps chosen on PET-MAD-S v1.6.0, corrected to them), in the DFT code, 3 runs (97 to 98 atoms): 188 to 386 s each on 8 vCPUs (AMD EPYC 9755, Intel Xeon).", "r²SCAN+rVV10 points of a first look at a cluster (first steps chosen on PET-OMat-S v1.0.0, corrected to them), in the DFT code, 5 runs (97 to 98 atoms): 298 to 400 s each on 8 vCPUs (AMD EPYC 9755).", "r²SCAN+rVV10 points that relax a cluster (first steps chosen on PET-MAD-S v1.6.0, corrected to them), in the DFT code, 3 runs (97 to 98 atoms): 129 to 259 s each on 8 vCPUs (AMD EPYC 9755, Intel Xeon).", "r²SCAN+rVV10 points that relax a cluster (first steps chosen on PET-OMat-S v1.0.0, corrected to them), in the DFT code, 2 runs (98 atoms): 1,336 to 1,861 s each on 8 vCPUs (AMD EPYC 9755).", "r²SCAN+rVV10 points that relax a cluster, with the search for lower states (first steps chosen on PET-MAD-S v1.6.0, corrected to them), in the DFT code, 3 runs (97 to 98 atoms): 449 to 1,435 s each on 32 vCPUs (AMD EPYC, Intel Xeon).", "RPBE points that relax a cluster, with the search for lower states (first steps chosen on PET-MAD-S v1.6.0, corrected to them), in the DFT code, 2 runs (97 to 98 atoms): 374 to 1,047 s each on 32 vCPUs (AMD EPYC 9755, Intel Xeon).", "PBEsol points that relax a cluster, with the search for lower states (first steps chosen on PET-MAD-S v1.6.0, corrected to them), in the DFT code, 2 runs (97 to 98 atoms): 465 to 484 s each on 32 vCPUs (AMD EPYC 9755).", "r²SCAN+rVV10 single points of a cluster lifted off its slab, with the search for lower states, in the DFT code (2 atoms): 59 s on 8 vCPUs (AMD EPYC 9755).", "r²SCAN+rVV10 relaxation of a bulk metal in the DFT code (1 atoms): 9 s on 8 vCPUs (AMD EPYC).", "r²SCAN+rVV10 relaxation of a clean slab (96 atoms): 973 s on 16 vCPUs (AMD EPYC).", "test of whether clusters break a slab's bonds, on the learned potential PET-MAD-S v1.6.0 (100 atoms): 68 s on 4 vCPUs (Intel Xeon).", "test of whether clusters break a slab's bonds, on the learned potential PET-OMat-S v1.0.0 (100 atoms): 49 s on 4 vCPUs (Intel Xeon).", "RPBE relaxation of a bulk metal in the DFT code (1 atoms): 7 s on 8 vCPUs (AMD EPYC).", "RPBE relaxation of a clean slab, 2 runs (96 atoms): 52 to 406 s each on 16 vCPUs (AMD EPYC).", "PBEsol relaxation of a bulk metal in the DFT code (1 atoms): 7 s on 8 vCPUs (AMD EPYC).", "PBEsol relaxation of a clean slab, 2 runs (96 atoms): 48 to 577 s each on 16 vCPUs (AMD EPYC).", "r²SCAN+rVV10 single point of a clean slab, with the search for lower states, in the DFT code (96 atoms): 891 s on 16 vCPUs (AMD EPYC).", "r²SCAN+rVV10 states of a free atom in the DFT code (1 atoms): 44 s on 8 vCPUs (AMD EPYC).", "RPBE single point of a clean slab, with the search for lower states, in the DFT code (96 atoms): 519 s on 16 vCPUs (AMD EPYC).", "RPBE states of a free atom in the DFT code (1 atoms): 14 s on 8 vCPUs (AMD EPYC).", "PBEsol single point of a clean slab, with the search for lower states, in the DFT code (96 atoms): 446 s on 16 vCPUs (AMD EPYC).", "PBEsol states of a free atom in the DFT code (1 atoms): 13 s on 8 vCPUs (AMD EPYC)."]}